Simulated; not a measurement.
{"material": "Pnma TiSi(001) on P-3m1 CaMg₂As₂(0001)", "family": "metals on semiconductors and insulators", "design": {"substrate": "CaMg2As2", "film": "TiSi", "fit": 1}, "method": "One abrupt interface between two stoichiometric slabs in vacuum, at 0 K, with the film strained to the substrate. Indices are on the axes of each space group's standard setting. Each crystal was relaxed beforehand in r²SCAN+rVV10 in VASP. The learned potential PET-MAD ranked its faces and endings, and with D3 chose the arrangement, and but for magnetic metals and some other magnets set the film's thinning and inner displacements and each slab's far face, which DFT holds as they are. r²SCAN+rVV10 in our DFT code (PAW, 480 eV, dipole correction) relaxed up to 6 Å on each side of the interface, and the same atoms of each slab alone, for up to three pairs of endings. The values are those of the pair with the highest work of separation less the cost of its two cuts, which is the potential's less what the bare slabs gain in DFT. Band edges are those of the unstrained bulk crystals in HSE06, plus any spin–orbit shift from r²SCAN in VASP, lined up by the atoms' potentials in each slab's middle, and followed to the interface along any field there.", "check_against_measurements": {"summary": "The barriers were compared with published measurements on 249 pairs, whatever face was measured and with a pair's two barriers related by its measured gap, and were 0.45 eV off for electrons and 0.53 for holes (root mean square), with the largest misses on wide gaps. Their differences between two substrates under one metal beat predicting none, though for electrons only narrowly without the gaps of over 5 eV, but those between two metals on one substrate didn't: they were 0.44 eV off against 0.38, though 70% of those measured at 0.2 eV or more had the right sign. The works were compared with those of 62 pairs, mostly from liquid drops on ceramics or glass and then raised by 28% (the median by which the solid metals' calculated surface energies exceed their liquids' measured surface tensions), and were 0.76 J/m² too high on average, most of all on nitrides, SiC and diamond, and their differences were worse than predicting none (1.04 against 0.54 J/m²). The dipole is unchecked. Where two metals' barriers were calculated to differ by 0.65 eV or more, the measured difference was typically a third of that, so a ranking of metals is the calculation's, and may not hold in real contacts. The 25 electron barriers that were calculated at 0.6 eV or less, with 1.5 eV or more for holes, were 0.5 eV too low on average. About a fifth of the library was added after this comparison: most of its magnets, ordered alloys and semimetals, every crystal of over 24 atoms, and those with Pr, Nd or a noble gas. Eleven electron barriers with those metals, seven of them Cr's, were then 0.77 eV off, or 0.43 without Cr on BN, which was 2.2 eV too low. Three more were stopped unfinished.", "properties": {"electron barrier": {"bar": "missed, with an error in a change of substrate of 0.63 eV, against a bar of 0.40 and 1.31 for predicting no change", "least_change_taken_as_resolved": "0.65 eV"}, "hole barrier": {"bar": "missed, with an error in a change of substrate of 0.80 eV, against a bar of 0.40 and 1.71 for predicting no change", "least_change_taken_as_resolved": "0.8 eV"}}, "failed": {"a barrier's change between two metals on one substrate": "an error of 0.44 eV, against a bar of 0.40 and 0.38 for predicting no change", "work of separation": "an error in a change of 1.04 J/m², against a bar of 0.45 and 0.54 for predicting no change"}}, "known_limit": "Against measurements of liquid metals on crystals with a gap, this method's works of separation did worse than predicting no change. They are those of ideal, clean faces, and can be many times the measured ones, above all on diamond, SiC and nitrides.", "warnings": ["Nothing tests how far the two crystals would react in time, or whether this interface could be grown. Other faces, endings or oxygen contents can give very different values."], "substrate": {"formula": "CaMg2As2", "space_group": "P-3m1", "lattice_lengths_A": [4.335, 4.335, 7.099], "face": "(0001)", "cells_in_the_ending": 1, "outer_planes_before_relaxing": "Mg, As at 0.8 Å, Ca at 2.6 Å", "on_the_relaxed_bare_face": "each element's outermost atom lies at a depth of 0.0 Å for Mg, 0.6 Å for As and 2.5 Å for Ca", "hse06_gap_eV": 1.84, "r2scan_rvv10_gap_without_spin_orbit_coupling_eV": 1.64, "spin_orbit_coupling_included": true, "bare_ionisation_energy_eV": 3.96, "bare_electron_affinity_eV": 2.11}, "film": {"formula": "TiSi", "space_group": "Pnma", "lattice_lengths_A": [6.5, 3.627, 4.988], "face": "(001)", "cells_in_the_ending": 1, "outer_planes_before_relaxing": "TiSi, TiSi at 1.2 Å, TiSi at 2.5 Å", "on_the_relaxed_bare_face": "each element's outermost atom lies at a depth of 0.0 Å for Si and 0.1 Å for Ti", "note": "The lattice lengths are the unstrained crystal's, and the bare levels the strained film's.", "bare_work_function_eV": 3.99}, "fit": "2 cells of TiSi(001) on 3 of CaMg₂As₂(0001), with [1-10] along [1-100], in 48.8 Å² and 85 atoms; the film is strained by +3.5% and +0.1% in the plane and −0.8% along its normal", "values": {"electron_barrier_eV": 1.06, "hole_barrier_eV": 0.79, "work_of_separation_J_per_m2": 1.29, "shortest_distance_across_A": 2.57, "interface_dipole_eV": 0.82}, "standard_errors": {}, "definitions": {"electron_barrier_eV": "The substrate's conduction edge less the Fermi level.", "hole_barrier_eV": "The Fermi level less the substrate's valence edge.", "work_of_separation_J_per_m2": "The energy to part the interface into two relaxed slabs, with the film still strained.", "shortest_distance_across_A": "The shortest distance between an atom of the substrate and one of the film.", "interface_dipole_eV": "How far joining raises the film's levels against the substrate's, from where a common vacuum level puts them."}, "search": ["the learned potential PET-MAD, with D3's dispersion, relaxed 32 placings, and has a work of separation of 1.42 J/m² for this one", "CaMg₂As₂ ends, before relaxing and in one cell of its face, in Mg, As at 0.8 Å, Ca at 2.6 Å", "TiSi ends, before relaxing and in one cell of its face, in TiSi, TiSi at 1.2 Å, TiSi at 2.5 Å"], "other_endings": [], "bonding": "shortest distance across 2.57 Å (Si–Mg, the film's atom first); contacts within 1.17 times their covalent radii and 0.7 Å of both atoms' shortest: Si–Mg 6.1 per nm² at 2.57–2.81 Å, Ti–As 4.1 per nm² at 2.72–3.00 Å, Ti–Mg 8.2 per nm² at 2.91–3.46 Å", "structure": {"cell_A": [[0.0, 7.509, 0.0], [-6.503, -3.755, 0.0], [0.0, 0.0, 46.08]], "symbols": "Mg As Ca As Mg Mg As Ca As Mg Mg As Ca As Mg Mg As Ca As Mg Mg As Ca As Mg Mg As Ca As Mg Mg As Ca As Mg Mg As Ca As Mg Mg As Ca As Mg Ti Si Si Ti Ti Si Si Ti Ti Si Si Ti Ti Si Si Ti Ti Si Si Ti Ti Si Si Ti Ti Si Si Ti Ti Si Si Ti Ti Si Si Ti Ti Si Si Ti", "substrate_atoms": 45, "positions_from_the_learned_potential_A": [[-2.17, 1.26, 6.97], [-4.34, 2.51, 7.59], [-4.33, 0.0, 9.42], [-2.17, 1.25, 11.17], [-4.34, 2.5, 11.99], [-2.17, 1.25, 13.89], [-4.34, 2.5, 14.71], [-4.34, -0.0, 16.49], [-2.17, 1.25, 18.27], [-4.34, 2.5, 19.09], [-2.17, 1.25, 20.99], [-4.34, 2.51, 21.78], [-4.39, 0.08, 23.52], [-2.14, 1.25, 25.01], [-4.1, 2.1, 26.5], [-4.34, -2.5, 6.97], [-0.0, 2.51, 7.59], [-6.5, -3.75, 9.42], [-4.34, 5.01, 11.17], [0.0, 2.5, 11.99], [-4.34, -2.5, 13.89], [0.0, 2.5, 14.71], [0.0, 0.0, 16.49], [-4.34, -2.5, 18.27], [0.0, 2.5, 19.09], [-4.34, -2.5, 20.99], [-6.49, -1.25, 21.82], [-6.44, 3.69, 23.6], [-4.32, 4.75, 25.5], [-0.06, 2.5, 26.09], [-0.0, 5.01, 6.97], [-2.17, -1.25, 7.59], [-2.16, 3.76, 9.42], [-6.5, 1.25, 11.17], [-2.17, 6.26, 11.99], [0.0, 5.01, 13.89], [-2.17, 6.26, 14.71], [-2.17, 3.75, 16.49], [0.0, 5.01, 18.27], [-2.17, 6.26, 19.09], [0.0, 5.01, 20.99], [-2.17, 6.25, 21.83], [-2.19, 3.73, 23.54], [-6.49, 1.34, 25.65], [-2.32, -1.2, 25.82], [-2.33, 2.01, 39.02], [-4.79, 2.51, 39.11], [-3.13, -0.36, 38.2], [-0.59, 6.5, 38.0], [-4.31, 1.68, 36.69], [-1.78, 1.06, 36.66], [-0.17, 5.77, 35.6], [-2.7, -1.12, 35.56], [-2.23, 1.84, 34.26], [-4.76, 2.46, 34.2], [-3.14, -0.35, 33.15], [-0.6, 6.52, 33.07], [-4.31, 1.71, 31.77], [-1.79, 1.07, 31.75], [-0.16, 5.72, 30.65], [-2.68, -1.14, 30.67], [-2.22, 1.79, 29.36], [-4.74, 2.48, 29.2], [-3.09, -0.32, 28.26], [-0.59, 6.49, 28.17], [-5.58, 0.13, 39.02], [-1.54, 4.39, 39.11], [-6.38, -2.24, 38.2], [-3.84, 4.62, 38.0], [-1.06, 3.56, 36.69], [-5.04, -0.82, 36.66], [-3.42, 3.89, 35.6], [-5.95, -2.99, 35.56], [-5.48, -0.04, 34.26], [-1.51, 4.34, 34.2], [-6.39, -2.23, 33.15], [-3.86, 4.65, 33.07], [-1.08, 3.57, 31.78], [-5.05, -0.8, 31.73], [-3.4, 3.89, 30.65], [-5.91, -3.06, 30.73], [-5.45, -0.08, 29.3], [-1.52, 4.3, 29.14], [-6.42, -2.3, 28.44], [-3.96, 4.82, 28.11]], "relaxed_positions_A": [[-2.17, 1.26, 6.97], [-4.34, 2.51, 7.59], [-4.33, 0.0, 9.42], [-2.17, 1.25, 11.17], [-4.34, 2.5, 11.99], [-2.17, 1.25, 13.89], [-4.34, 2.5, 14.71], [-4.34, 0.0, 16.49], [-2.17, 1.25, 18.27], [-4.34, 2.5, 19.09], [-2.17, 1.25, 20.99], [-4.34, 2.5, 21.78], [-4.37, 0.06, 23.54], [-2.15, 1.24, 25.12], [-4.18, 2.2, 26.45], [-4.34, -2.5, 6.97], [-0.0, 2.51, 7.59], [-6.5, -3.75, 9.42], [-4.34, 5.01, 11.17], [0.0, 2.5, 11.99], [-4.34, -2.5, 13.89], [0.0, 2.5, 14.71], [0.0, 0.0, 16.49], [-4.34, -2.5, 18.27], [0.0, 2.5, 19.09], [-4.34, -2.5, 20.99], [-6.49, -1.25, 21.82], [-6.46, 3.7, 23.61], [-4.33, 4.79, 25.44], [-0.03, 2.49, 26.11], [-0.0, 5.01, 6.97], [-2.17, -1.25, 7.59], [-2.16, 3.76, 9.42], [-6.5, 1.25, 11.17], [-2.17, 6.26, 11.99], [0.0, 5.01, 13.89], [-2.17, 6.26, 14.71], [-2.17, 3.75, 16.49], [0.0, 5.01, 18.27], [-2.17, 6.26, 19.09], [0.0, 5.01, 20.99], [-2.17, 6.25, 21.82], [-2.19, 3.72, 23.56], [-6.52, 1.33, 25.65], [-2.33, -1.23, 25.86], [-2.32, 2.01, 39.05], [-4.79, 2.52, 39.14], [-3.12, -0.36, 38.23], [-0.58, 6.5, 38.04], [-4.31, 1.69, 36.72], [-1.78, 1.06, 36.7], [-0.16, 5.77, 35.63], [-2.69, -1.11, 35.6], [-2.23, 1.84, 34.29], [-4.76, 2.47, 34.23], [-3.13, -0.35, 33.18], [-0.6, 6.52, 33.1], [-4.3, 1.7, 31.77], [-1.78, 1.06, 31.75], [-0.15, 5.72, 30.67], [-2.66, -1.14, 30.7], [-2.2, 1.8, 29.35], [-4.75, 2.5, 29.18], [-3.11, -0.33, 28.3], [-0.61, 6.56, 28.19], [-5.58, 0.13, 39.05], [-1.53, 4.39, 39.14], [-6.37, -2.24, 38.23], [-3.83, 4.62, 38.04], [-1.06, 3.56, 36.72], [-5.03, -0.82, 36.7], [-3.41, 3.89, 35.63], [-5.94, -2.99, 35.6], [-5.48, -0.03, 34.29], [-1.51, 4.34, 34.23], [-6.38, -2.23, 33.18], [-3.85, 4.64, 33.1], [-1.07, 3.57, 31.79], [-5.03, -0.8, 31.75], [-3.39, 3.88, 30.67], [-5.9, -3.06, 30.75], [-5.46, -0.07, 29.33], [-1.54, 4.36, 29.14], [-6.4, -2.27, 28.47], [-3.96, 4.83, 28.14]], "largest_force_eV_per_A": 0.019}, "run_times": ["structure search with the learned potential PET-MAD and D3 (85 atoms): 139 s on 16 vCPUs (AMD EPYC).", "r²SCAN+rVV10 potentials and edges of a bulk crystal in our DFT code (5 atoms): 8 s on 16 vCPUs (AMD EPYC).", "HSE06 band edges of a bulk crystal in our DFT code (5 atoms): 8 s on 16 vCPUs (AMD EPYC).", "r²SCAN+rVV10 relaxation of a slab in our DFT code, 3 runs (40 to 85 atoms): 55 to 386 s each on 16 vCPUs (Intel Xeon).", "r²SCAN+rVV10 single point of a slab in our DFT code, 3 runs (40 to 85 atoms): 69 to 259 s each on 16 vCPUs (Intel Xeon)."]}